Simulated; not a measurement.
{"formula": "Fr2Ag2ZrTe4", "space_group": "C222", "property": "orbital make-up of the electronic states", "method": {"name": "r²SCAN+rVV10, with Löwdin's projections of the states", "program": "our DFT code", "known_error": "In our tests on 61 crystals, our DFT code and VASP agreed within 0.05 eV on a centre and 1 point on a share nine times in ten, but another choice of orbitals often changes a share by 10 to 60% of itself, and typically moves a centre by 0.1 eV, or by 0.3 for an early metal's d and 0.7 for a metal's p."}, "notes": ["Our DFT code projects the states on free atoms' orbitals, made orthogonal by Löwdin's method, and our own script averages over energy, so counts and shares are approximate.", "A shell's centre is the mean energy of the middle 80% of its filled states, over all its element's atoms, and its marks are the means around their 10% and 90% points. Its count includes its share of the bonds, so a formally empty shell has one too.", "Energies are from the valence-band top, and states are counted down to −12 eV, or −17 for Zr 4d, Te 5s and Te 5p. A shell may have gaps between its marks, so its centre is a mean and needn't be a level. Weight in a distant band can pull a mark far out, and the centre too.", "The shares of the highest filled and the lowest empty state are means over any states that are degenerate with them. Those within 0.3 eV can differ, since a flatter band nearby can outweigh that state.", "The rest of the states lies in shells that aren't named, such as most elements' outer s, or in no orbital, as between the atoms. Most metals' empty p shells aren't projected on, so their neighbours' counts and shares take in part of that weight.", "These states are calculated without spin–orbit coupling, which would split Te 5p.", "The remaining notes are on the crystal's structure and ground state.", "Nearly all the compounds of Fr from which the hull is built are copies of like elements' compounds, so a missing competing phase is likelier than usual.", "r²SCAN+rVV10 puts Cu's and Ag's filled d levels too high, so such a compound's gap is typically 0.6 to 1.1 eV too narrow, and can close."], "structure": {"cell": {"a": 6.577, "b": 15.437, "c": 6.575}, "sites": [["Fr", "4k", 0.25, 0.25, 0.2611], ["Ag", "2a", 0, 0, 0], ["Ag", "2c", 0.5, 0, 0.5], ["Zr", "2b", 0, 0.5, 0], ["Te", "8l", 0.2428, 0.3965, 0.7586]], "relaxed_in": "r²SCAN+rVV10", "starting_structure": "a guess, made by putting other elements into another crystal's structure, with its cell estimated from like compounds, by learned potentials and a fit to DFT's volumes"}, "values": {"filled_shells": {"Ag 4d": {"electrons_per_atom": 9.9, "centre_eV": -3.86, "lower_mark_eV": -4.3, "upper_mark_eV": -2.2}, "Zr 4d": {"electrons_per_atom": 3.0, "centre_eV": -1.96, "lower_mark_eV": null, "upper_mark_eV": -0.9}, "Te 5s": {"electrons_per_atom": 1.8, "centre_eV": -10.56, "lower_mark_eV": -10.9, "upper_mark_eV": -8.3}, "Te 5p": {"electrons_per_atom": 4.8, "centre_eV": -1.86, "lower_mark_eV": -4.0, "upper_mark_eV": -0.5}}, "shares_within_0.3_eV_of_the_valence_band_top_percent": {"Te 5p": 83, "Ag 4d": 11, "Zr 4d": 2, "the rest": 4}, "shares_within_0.3_eV_of_the_conduction_band_bottom_percent": {"Zr 4d": 56, "Te 5p": 15, "Te 5s": 2, "Ag 4d": 1, "the rest": 27}, "shares_of_the_highest_filled_state_percent": {"Te 5p": 90, "Ag 4d": 8, "the rest": 2}, "shares_of_the_lowest_empty_state_percent": {"Zr 4d": 53, "Te 5p": 13, "Te 5s": 1, "the rest": 33}}, "ground_state": {"method": "r²SCAN+rVV10", "program": "our DFT code", "energy_above_hull_meV_per_atom": 0, "magnetic_order": "none"}, "notes_on_the_results": {"notes": ["Part of Zr 4d lies far down, among the s bands, which pull its lower mark down to −6.5 eV, so that isn't given as a value."]}, "run_times": {"this_property": ["Our DFT code, r²SCAN+rVV10 single point with density of states (9 atoms, 4×4×4 k-mesh, 9×9×9 k-mesh for the density of states): 94 s on 16 vCPUs (Intel Xeon)."]}}